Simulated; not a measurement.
{"material": "Fm-3m PbS(100) on Fd-3m ZnGa₂O₄(100)", "family": "junctions of semiconductors and insulators", "design": {"substrate": "ZnGa2O4", "film": "PbS", "fit": 1}, "method": "One abrupt interface between two stoichiometric slabs in vacuum, at 0 K, with the film strained to the substrate. Indices are on the axes of each space group's standard setting. Each crystal was relaxed beforehand in r²SCAN+rVV10 in VASP. The learned potential PET-MAD ranked its faces and endings, and with D3 chose the arrangement, and but for magnetic metals and some other magnets set the film's thinning and inner displacements and each slab's far face, which DFT holds as they are. r²SCAN+rVV10 in our DFT code (PAW, 480 eV, dipole correction) relaxed up to 6 Å on each side of the interface, and the same atoms of each slab alone, for up to three pairs of endings. The values are those of the pair with the highest work of separation less the cost of its two cuts, which is the potential's. That pair's bare substrate is then looked up in a table, made once beforehand, of the slabs that this library's calculations relaxed for the same cut of that face. The lowest in the same cell and on the same k-mesh is taken, unless one on another mesh, or in a smaller cell that tiles this one, is clearly lower. Any with more paired anions is passed over. The table's slab is run as it stands, in this cell and on this k-mesh, and here it's 0.52 J/m² lower than the search's own. So the work of separation, the substrate's bare levels and the dipole are that slab's. The bare film is the search's own, and may not be its lowest. The field that carries the joined cell's band edges to the interface is still fitted with the search's own slab. Band edges are those of the unstrained bulk crystals in HSE06, plus any spin–orbit shift, lined up by the atoms' potentials in each slab's middle, and followed to the interface along any field there. The spin–orbit shifts of PbS are HSE06's own, on that build. They're how far the whole zone's edges move, against the mean potential, when the coupling is turned on. The spin–orbit shifts of ZnGa₂O₄ are from r²SCAN in VASP. For ZnGa₂O₄, VASP's first run ended with a residual of over 0.02 in its density, so the shifts are a second's, which left the kinetic energy's density unmixed.", "check_against_measurements": {"summary": "The valence offsets were compared with published measurements on 103 pairs, whatever face was measured, and the conduction offsets on 40, many of them derived from measured gaps. They were 0.91 and 0.93 eV off (root mean square). Half of the valence offsets were within 0.38 eV, but 19 missed by over 1 eV, and the worst by 3.9 eV. Sorted afterwards, those with a face that is said to be made neutral by a partly filled plane, or with a warning of a field, did no better than predicting no change, and those with a gap of over 6 eV were about 1.2 eV off. The work and the dipole are unchecked. About a fifth of the library was added after this comparison: most of its magnets, ordered alloys and semimetals, every crystal of over 24 atoms, and those with Pr, Nd or a noble gas.", "properties": {"valence offset": {"bar": "missed, with a mean error in a change of 0.92 eV, against a bar of 0.35 and 1.76 for predicting no change", "least_change_taken_as_resolved": "0.95 eV"}, "conduction offset": {"bar": "missed, with a mean error in a change of 0.70 eV, against a bar of 0.35 and 1.42 for predicting no change", "least_change_taken_as_resolved": "0.95 eV"}}}, "known_limit": "Our DFT code often warns that a k-mesh, which is shifted off Γ, lacks the crystal's symmetry. For 107 bulk crystals with that warning, the HSE06 gaps were within 0.1 eV of VASP's. Its effect on the slabs is untested.", "warnings": ["Nothing tests how far the two crystals would react in time, or whether this interface could be grown. Other faces, endings or oxygen contents can give very different values."], "caution": "Some of these results are doubtful; see the notes after them.", "substrate": {"formula": "ZnGa2O4", "space_group": "Fd-3m", "lattice_lengths_A": [8.322, 8.322, 8.322], "face": "(100)", "cells_in_the_ending": 1, "outer_planes_before_relaxing": "GaO₂, Zn at 1.1 Å, Ga₂O₄ at 2.2 Å (the cut goes through a plane of Ga₂O₄, and leaves it partly filled, with GaO₂)", "on_the_relaxed_bare_face": "each element's outermost atom lies at a depth of 0.0 Å for O, 1.1 Å for Ga and 1.4 Å for Zn", "hse06_gap_eV": 4.41, "r2scan_rvv10_gap_without_spin_orbit_coupling_eV": 3.2, "spin_orbit_coupling_included": true, "bare_ionisation_energy_eV": 8.93, "bare_electron_affinity_eV": 4.51}, "film": {"formula": "PbS", "space_group": "Fm-3m", "lattice_lengths_A": [5.944, 5.944, 5.944], "face": "(100)", "cells_in_the_ending": 1, "outer_planes_before_relaxing": "PbS, PbS at 3.0 Å", "on_the_relaxed_bare_face": "each element's outermost atom lies at a depth of 0.0 Å for Pb and 0.1 Å for S", "note": "The lattice lengths are the unstrained crystal's, and the bare levels the strained film's.", "hse06_gap_eV": 0.3, "r2scan_rvv10_gap_without_spin_orbit_coupling_eV": 0.59, "spin_orbit_coupling_included": true, "bare_ionisation_energy_eV": 4.35, "bare_electron_affinity_eV": 4.04}, "fit": "2 cells of PbS(100) on 1 of ZnGa₂O₄(100), with [010] along [011], in 34.6 Å² and 95 atoms; the film is strained by −1.0% and −1.0% in the plane and +0.5% along its normal", "values": {"valence_offset_eV": null, "conduction_offset_eV": null, "work_of_separation_J_per_m2": null, "shortest_distance_across_A": null, "interface_dipole_eV": null, "alignment": null}, "standard_errors": {}, "definitions": {"valence_offset_eV": "The film's valence edge less the substrate's.", "conduction_offset_eV": "The film's conduction edge less the substrate's.", "work_of_separation_J_per_m2": "The energy to part the interface into two relaxed slabs, with the film still strained.", "shortest_distance_across_A": "The shortest distance between an atom of the substrate and one of the film.", "interface_dipole_eV": "How far joining raises the film's levels against the substrate's, from where a common vacuum level puts them."}, "search": ["ZnGa₂O₄ ends, before relaxing and in one cell of its face, in GaO₂, Zn at 1.1 Å, Ga₂O₄ at 2.2 Å (the cut goes through a plane of Ga₂O₄, and leaves it partly filled, with GaO₂)", "PbS ends, before relaxing and in one cell of its face, in PbS, PbS at 3.0 Å"], "other_endings": null, "bonding": null, "structure": {"cell_A": [[5.885, 0.0, 0.0], [0.0, 5.885, 0.0], [0.0, 0.0, 56.0]], "symbols": "O Ga O Zn O O Ga Ga O O Zn O O Ga Ga O O Zn O O Ga Ga O O Zn O O Ga Ga O O Zn O O Ga Ga O O Zn O O Ga Ga O O Zn O O Ga Ga O O Zn O O Ga Ga O O Zn O Ga O Pb S Pb S Pb S Pb S Pb S Pb S Pb S Pb S Pb S Pb S Pb S Pb S Pb S Pb S Pb S Pb S", "substrate_atoms": 63, "positions_from_the_learned_potential_A": [[1.33, 3.34, 6.8], [5.81, 4.23, 7.27], [4.41, 5.25, 7.19], [2.41, 2.98, 8.27], [5.83, 1.24, 9.12], [0.04, 4.49, 9.21], [4.34, 5.88, 8.99], [1.34, 0.02, 9.44], [2.82, 4.59, 9.35], [2.85, 1.34, 9.21], [5.87, 2.82, 10.27], [1.6, 0.03, 11.31], [4.25, 0.01, 11.15], [2.97, 1.47, 11.3], [2.95, 4.43, 11.3], [4.27, 2.94, 11.39], [1.62, 2.93, 11.39], [5.8, 5.88, 12.35], [2.94, 4.28, 13.28], [2.94, 1.61, 13.28], [1.47, 2.94, 13.38], [4.41, 2.94, 13.38], [-0.0, 1.61, 13.47], [-0.0, 4.28, 13.47], [2.94, -0.0, 14.42], [4.55, 2.94, 15.36], [1.34, 2.94, 15.36], [-0.0, 4.41, 15.46], [-0.0, 1.47, 15.46], [1.34, -0.0, 15.55], [4.55, -0.0, 15.55], [2.94, 2.94, 16.5], [-0.0, 1.34, 17.44], [-0.0, 4.55, 17.44], [4.41, -0.0, 17.54], [1.47, -0.0, 17.54], [2.94, 4.55, 17.63], [2.94, 1.34, 17.63], [0.0, 2.94, 18.58], [1.61, -0.0, 19.52], [4.28, -0.0, 19.52], [2.94, 1.47, 19.62], [2.94, 4.41, 19.62], [4.28, 2.94, 19.71], [1.61, 2.94, 19.71], [0.0, 5.82, 20.63], [2.95, 4.26, 21.61], [2.95, 1.62, 21.61], [1.46, 2.96, 21.7], [4.42, 2.94, 21.68], [0.0, 1.59, 21.71], [5.86, 4.25, 21.86], [3.08, 0.0, 22.67], [4.54, 2.84, 23.76], [1.28, 2.85, 23.71], [5.79, 4.36, 23.92], [0.01, 1.35, 23.6], [1.43, 5.85, 23.8], [4.62, 0.0, 23.87], [2.91, 2.63, 24.82], [0.34, 4.58, 25.8], [1.87, 5.59, 25.61], [2.2, 1.38, 26.14], [4.9, 1.09, 49.2], [4.91, 4.03, 49.14], [4.91, 4.04, 46.36], [4.91, 1.09, 46.41], [4.91, 1.1, 43.25], [4.91, 4.04, 43.25], [4.91, 4.04, 40.26], [4.91, 1.1, 40.26], [4.91, 1.1, 37.27], [4.91, 4.04, 37.27], [4.91, 4.04, 34.29], [4.91, 1.1, 34.29], [4.96, 1.14, 31.18], [4.82, 4.05, 31.4], [5.55, 4.5, 27.91], [5.0, 1.3, 28.34], [1.96, 4.03, 49.2], [1.97, 1.09, 49.14], [1.97, 1.1, 46.36], [1.97, 4.04, 46.41], [1.96, 4.04, 43.25], [1.96, 1.1, 43.25], [1.96, 1.1, 40.26], [1.96, 4.04, 40.26], [1.96, 4.04, 37.27], [1.96, 1.1, 37.27], [1.96, 1.1, 34.29], [1.96, 4.04, 34.29], [2.01, 4.1, 31.48], [1.98, 0.99, 31.42], [2.37, 2.02, 28.23], [3.23, 4.15, 26.68]], "relaxed_positions_A": [[1.33, 3.34, 6.8], [5.81, 4.23, 7.27], [4.41, 5.25, 7.19], [2.41, 2.98, 8.27], [5.83, 1.24, 9.12], [0.04, 4.49, 9.21], [4.34, 5.88, 8.99], [1.34, 0.02, 9.44], [2.82, 4.59, 9.35], [2.85, 1.34, 9.21], [5.87, 2.82, 10.27], [1.6, 0.03, 11.31], [4.25, 0.01, 11.15], [2.97, 1.47, 11.3], [2.95, 4.43, 11.3], [4.27, 2.94, 11.39], [1.62, 2.93, 11.39], [5.8, 5.88, 12.35], [2.94, 4.28, 13.28], [2.94, 1.61, 13.28], [1.47, 2.94, 13.38], [4.41, 2.94, 13.38], [0.0, 1.61, 13.47], [0.0, 4.28, 13.47], [2.94, 0.0, 14.42], [4.55, 2.94, 15.36], [1.34, 2.94, 15.36], [0.0, 4.41, 15.46], [0.0, 1.47, 15.46], [1.34, 0.0, 15.55], [4.55, 0.0, 15.55], [2.94, 2.94, 16.5], [0.0, 1.34, 17.44], [0.0, 4.55, 17.44], [4.41, 0.0, 17.54], [1.47, 0.0, 17.54], [2.94, 4.55, 17.63], [2.94, 1.34, 17.63], [0.0, 2.94, 18.58], [1.61, 0.0, 19.52], [4.28, 0.0, 19.52], [2.94, 1.47, 19.62], [2.94, 4.41, 19.62], [4.28, 2.94, 19.71], [1.61, 2.94, 19.71], [0.0, 5.82, 20.66], [2.95, 4.27, 21.61], [2.95, 1.62, 21.59], [1.47, 2.97, 21.71], [4.42, 2.94, 21.69], [0.0, 1.6, 21.71], [5.87, 4.25, 21.84], [3.07, 0.01, 22.69], [4.54, 2.84, 23.74], [1.3, 2.85, 23.69], [5.79, 4.36, 23.94], [0.02, 1.36, 23.61], [1.43, 5.86, 23.79], [4.63, 0.0, 23.84], [2.92, 2.65, 24.85], [0.34, 4.57, 25.78], [1.85, 5.6, 25.62], [2.13, 1.41, 26.12], [4.87, 1.05, 49.06], [4.88, 3.99, 49.0], [4.88, 4.0, 46.22], [4.88, 1.05, 46.27], [4.87, 1.06, 43.11], [4.87, 4.0, 43.11], [4.87, 4.0, 40.12], [4.87, 1.06, 40.12], [4.87, 1.06, 37.14], [4.87, 4.0, 37.14], [4.87, 4.0, 34.15], [4.87, 1.06, 34.15], [4.94, 1.12, 31.11], [4.78, 4.01, 31.2], [5.57, 4.52, 27.94], [5.03, 1.34, 28.2], [1.93, 3.99, 49.06], [1.94, 1.05, 49.0], [1.94, 1.05, 46.22], [1.94, 3.99, 46.27], [1.93, 4.0, 43.11], [1.93, 1.06, 43.11], [1.93, 1.06, 40.12], [1.93, 4.0, 40.12], [1.93, 4.0, 37.14], [1.93, 1.06, 37.14], [1.93, 1.06, 34.15], [1.93, 4.0, 34.15], [1.98, 4.07, 31.35], [1.94, 0.94, 31.26], [2.38, 2.02, 28.25], [3.24, 4.19, 26.66]], "largest_force_eV_per_A": 0.055}, "notes_on_the_results": {"warnings": ["ZnGa₂O₄'s bare levels, and so the dipole, are those of its partly filled plane, and may be far from a real surface's. So may the line-up, where the crystals hardly bond.", "Spin–orbit coupling may close or invert PbS's gap, so its edges may be out by a few tenths of an eV.", "The joined cell has rearranged, moving an atom of S in PbS by 2.0 Å, and another search could end elsewhere.", "Alone, the slab of ZnGa₂O₄ has rearranged, moving an atom of O by 2.9 Å. Its bare levels are that slab's, and the work is measured against it.", "The method joins the film to the table's slab again only where under 0.5 J/m² of work is left, so this joined cell is the search's own, and may not be the lowest. A lower one would have a higher work, and could have another line-up and dipole.", "The comparison with measurements had each search's own bare slabs and joined cell, so it doesn't test a work that is found this way.", "The comparison with measurements had no search of the whole zone, and took every spin–orbit shift from r²SCAN, so it doesn't test how the edges of PbS are found here."], "why_null": "Values of valence_offset_eV, conduction_offset_eV, work_of_separation_J_per_m2, shortest_distance_across_A, interface_dipole_eV, alignment, other_endings and bonding that aren't known to be sound are left out."}, "run_times": ["structure search with the learned potential PET-MAD and D3 (95 atoms): 218 s on 16 vCPUs (Intel Xeon).", "r²SCAN+rVV10 potentials and edges of a bulk crystal in our DFT code, 2 runs (2 to 14 atoms): 4 to 5 s each on 16 vCPUs (AMD EPYC).", "HSE06 band edges of a bulk crystal in our DFT code, 2 runs (2 to 14 atoms): 8 to 18 s each on 16 vCPUs (AMD EPYC, Intel Xeon).", "r²SCAN+rVV10 relaxation of a slab in our DFT code, 5 runs (32 to 95 atoms): 34 to 402 s each on 16 vCPUs (AMD EPYC, Intel Xeon).", "r²SCAN+rVV10 single point of a slab in our DFT code, 5 runs (32 to 95 atoms): 16 to 108 s each on 16 vCPUs (AMD EPYC, Intel Xeon).", "r²SCAN+rVV10 single point of the table's slab in our DFT code (63 atoms): 33 s on 16 vCPUs (Intel Xeon).", "HSE06 band edges of ZnGa₂O₄, at listed points and over the zone, in our DFT code (14 atoms): 19 s on 16 vCPUs (AMD EPYC).", "HSE06 band edges of PbS, at listed points and over the zone, in our DFT code (2 atoms): 9 s on 16 vCPUs (AMD EPYC).", "HSE06 band edges of PbS over the zone, without and with spin–orbit coupling, each started from r²SCAN, in our DFT code (2 atoms): 54 s on 16 vCPUs (Intel Xeon)."]}